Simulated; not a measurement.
{"material": "I-42m Cu₂CdSiTe₄(001) on P2₁2₁2₁ As₂O₅(100)", "family": "junctions of semiconductors and insulators", "design": {"substrate": "As2O5", "film": "Cu2CdSiTe4", "fit": 1}, "method": "One abrupt interface between two stoichiometric slabs in vacuum, at 0 K, with the film strained to the substrate. Indices are on the axes of each space group's standard setting. Each crystal was relaxed beforehand in r²SCAN+rVV10 in VASP. The learned potential PET-MAD ranked its faces and endings, and with D3 chose the arrangement, and but for magnetic metals and some other magnets set the film's thinning and inner displacements and each slab's far face, which DFT holds as they are. r²SCAN+rVV10 in our DFT code (PAW, 480 eV, dipole correction) relaxed up to 6 Å on each side of the interface, and the same atoms of each slab alone, for up to three pairs of endings. The values are those of the pair with the highest work of separation less the cost of its two cuts, which is the potential's less what the bare slabs gain in DFT. Band edges are those of the unstrained bulk crystals in HSE06, plus any spin–orbit shift from r²SCAN in VASP, lined up by the atoms' potentials in each slab's middle, and followed to the interface along any field there.", "check_against_measurements": {"summary": "The valence offsets were compared with published measurements on 103 pairs, whatever face was measured, and the conduction offsets on 40, many of them derived from measured gaps. They were 0.91 and 0.93 eV off (root mean square). Half of the valence offsets were within 0.38 eV, but 19 missed by over 1 eV, and the worst by 3.9 eV. Sorted afterwards, those with a face that is said to be made neutral by a partly filled plane, or with a warning of a field, did no better than predicting no change, and those with a gap of over 6 eV were about 1.2 eV off. The work and the dipole are unchecked. About a fifth of the library was added after this comparison: most of its magnets, ordered alloys and semimetals, every crystal of over 24 atoms, and those with Pr, Nd or a noble gas.", "properties": {"valence offset": {"bar": "missed, with a mean error in a change of 0.92 eV, against a bar of 0.35 and 1.76 for predicting no change", "least_change_taken_as_resolved": "0.95 eV"}, "conduction offset": {"bar": "missed, with a mean error in a change of 0.70 eV, against a bar of 0.35 and 1.42 for predicting no change", "least_change_taken_as_resolved": "0.95 eV"}}}, "warnings": ["Only those faces of As₂O₅ that have small cells were tried, so it may have one of lower energy.", "Nothing tests how far the two crystals would react in time, or whether this interface could be grown. Other faces, endings or oxygen contents can give very different values."], "caution": "Some of these results are doubtful; see the notes after them.", "substrate": {"formula": "As2O5", "space_group": "P2_12_12_1", "lattice_lengths_A": [4.635, 8.477, 8.655], "face": "(100)", "cells_in_the_ending": 1, "outer_planes_before_relaxing": "O, O₂ at 0.8 Å, As₂O at 1.2 Å, O at 1.4 Å (the cut goes through a plane of As₂O₃, and leaves it partly filled, with As₂O₂)", "on_the_relaxed_bare_face": "each element's outermost atom lies at a depth of 0.0 Å for O and 1.2 Å for As", "hse06_gap_eV": 3.79, "r2scan_rvv10_gap_without_spin_orbit_coupling_eV": 2.52, "spin_orbit_coupling_included": true, "bare_ionisation_energy_eV": 9.81, "bare_electron_affinity_eV": 6.02}, "film": {"formula": "Cu2CdSiTe4", "space_group": "I-42m", "lattice_lengths_A": [6.119, 6.119, 11.788], "face": "(001)", "cells_in_the_ending": 1, "outer_planes_before_relaxing": "Cu, Te₂ at 1.4 Å, CdSi at 2.9 Å (the cut goes through a plane of Cu₂, and leaves it partly filled, with Cu)", "on_the_relaxed_bare_face": "each element's outermost atom lies at a depth of 0.0 Å for Cu, 0.0 Å for Te, 1.6 Å for Cd and 1.7 Å for Si", "note": "The lattice lengths are the unstrained crystal's, and the bare levels the strained film's.", "hse06_gap_eV": 1.14, "r2scan_rvv10_gap_without_spin_orbit_coupling_eV": 0.75, "spin_orbit_coupling_included": true, "bare_ionisation_energy_eV": 4.83, "bare_electron_affinity_eV": 3.69}, "fit": "2 cells of Cu₂CdSiTe₄(001) on 1 of As₂O₅(100), with [110] along [010], in 73.4 Å² and 176 atoms; the film is strained by +0.0% and −2.0% in the plane and +1.4% along its normal", "values": {"valence_offset_eV": 2.69, "conduction_offset_eV": 0.04, "work_of_separation_J_per_m2": 1.16, "shortest_distance_across_A": 1.91, "interface_dipole_eV": -2.29, "alignment": "between types I and II, as the two conduction edges are nearly level"}, "standard_errors": {}, "definitions": {"valence_offset_eV": "The film's valence edge less the substrate's.", "conduction_offset_eV": "The film's conduction edge less the substrate's.", "work_of_separation_J_per_m2": "The energy to part the interface into two relaxed slabs, with the film still strained.", "shortest_distance_across_A": "The shortest distance between an atom of the substrate and one of the film.", "interface_dipole_eV": "How far joining raises the film's levels against the substrate's, from where a common vacuum level puts them."}, "search": ["the learned potential PET-MAD, with D3's dispersion, relaxed 48 placings of 3 pairs of endings, and has a work of separation of 1.16 J/m² for this one", "As₂O₅ ends, before relaxing and in one cell of its face, in O, O₂ at 0.8 Å, As₂O at 1.2 Å, O at 1.4 Å (the cut goes through a plane of As₂O₃, and leaves it partly filled, with As₂O₂)", "Cu₂CdSiTe₄ ends, before relaxing and in one cell of its face, in Cu, Te₂ at 1.4 Å, CdSi at 2.9 Å (the cut goes through a plane of Cu₂, and leaves it partly filled, with Cu)"], "other_endings": ["in the same DFT with As₂O₅ ending in AsO, O₂ at 0.9 Å, AsO₂ at 1.3 Å, AsO₂ at 2.2 Å (the cut goes through a plane of As₂O₃, and leaves it partly filled, with AsO), which ranks 0.56 J/m² behind: valence offset +2.05 eV, conduction offset −0.60 eV, dipole −2.11 eV and work of separation 0.64 J/m², with a bare ionisation energy of 8.99 eV for As₂O₅ and Cu–O nearest across (its joined cell's furthest atom, of Cu, moved 1.75 Å; less sure, for next to no gap in the joined cell, a rearranged joined cell, a rearranged bare slab and the start of a reaction or of mixing)"], "bonding": "shortest distance across 1.91 Å (Cu–O, the film's atom first); contacts within 1.17 times their covalent radii and 0.7 Å of both atoms' shortest: Cu–O 5.5 per nm² at 1.91–2.07 Å", "structure": {"cell_A": [[8.477, 0.0, 0.0], [0.0, 8.655, 0.0], [0.0, 0.0, 56.0]], "symbols": "O O O As As O O O O As As O O O O O O As As O O O O As As O O O O O O As As O O O O As As O O O O O O As As O O O O As As O O O O O O As As O O O O As As O O O O O O As As O O O O As As O O O O O O As As O O O O As As O O O O O O As As O O O O As As O O O Cu Te Te Cd Si Te Te Cu Cu Te Te Cd Si Te Te Cu Cu Te Te Cd Si Te Te Cu Cu Te Te Cd Si Te Te Cu Cu Te Te Cd Si Te Te Cu Cu Te Te Cd Si Te Te Cu Cu Te Te Cd Si Te Te Cu Cu Te Te Cd Si Te Te Cu", "substrate_atoms": 112, "positions_from_the_learned_potential_A": [[7.46, 2.21, 6.71], [1.59, 1.24, 7.61], [4.35, 1.17, 7.66], [5.56, 5.02, 7.98], [8.32, 1.66, 7.95], [1.89, 8.5, 7.81], [8.01, 0.11, 8.67], [4.28, 3.91, 8.58], [6.88, 4.63, 9.06], [4.47, 2.19, 8.89], [1.03, 7.98, 9.31], [4.97, 6.49, 8.94], [0.09, 2.74, 9.28], [6.08, 2.09, 9.55], [2.28, 6.63, 9.56], [8.32, 6.82, 9.89], [3.3, 2.15, 10.17], [7.14, 3.34, 10.27], [3.88, 6.78, 10.18], [1.43, 0.4, 10.55], [4.11, 8.43, 10.53], [8.43, 4.38, 11.15], [5.78, 3.91, 11.32], [8.2, 6.02, 11.4], [2.97, 0.9, 11.42], [7.52, 2.02, 11.5], [4.02, 5.79, 11.54], [6.59, 6.43, 11.76], [1.92, 2.17, 12.23], [4.45, 1.44, 12.34], [0.96, 6.45, 12.44], [5.52, 5.15, 12.56], [0.28, 1.87, 12.62], [2.69, 8.3, 12.7], [0.04, 0.21, 12.9], [4.28, 4.12, 13.38], [6.92, 4.7, 13.59], [4.52, 2.46, 13.68], [1.29, 7.8, 13.71], [5.16, 6.54, 13.77], [0.18, 2.88, 13.95], [6.15, 2.18, 14.1], [2.33, 6.5, 14.5], [8.29, 7.21, 14.65], [3.31, 2.22, 14.83], [7.19, 3.48, 14.89], [3.96, 6.78, 14.92], [1.56, 0.37, 15.01], [4.2, 8.45, 15.22], [8.44, 4.53, 15.7], [5.79, 3.96, 15.91], [8.2, 6.2, 16.0], [2.95, 0.85, 16.03], [7.55, 2.11, 16.08], [4.06, 5.78, 16.27], [6.56, 6.48, 16.42], [1.91, 2.15, 16.81], [4.42, 1.45, 16.96], [0.92, 6.44, 17.15], [5.53, 5.18, 17.21], [0.28, 1.87, 17.23], [2.68, 8.29, 17.32], [0.04, 0.21, 17.53], [4.28, 4.12, 18.02], [6.92, 4.7, 18.23], [4.52, 2.46, 18.32], [1.29, 7.8, 18.34], [5.16, 6.54, 18.4], [0.18, 2.88, 18.59], [6.15, 2.18, 18.74], [2.33, 6.5, 19.13], [8.29, 7.21, 19.28], [3.31, 2.22, 19.47], [7.19, 3.48, 19.52], [3.96, 6.78, 19.55], [1.56, 0.37, 19.64], [4.2, 8.45, 19.85], [8.44, 4.53, 20.33], [5.81, 3.96, 20.56], [8.21, 6.19, 20.62], [2.94, 0.84, 20.66], [7.57, 2.11, 20.76], [4.06, 5.78, 20.9], [6.58, 6.49, 21.02], [1.89, 2.11, 21.5], [4.39, 1.44, 21.63], [0.93, 6.36, 21.78], [5.54, 5.22, 21.83], [0.27, 1.78, 21.9], [2.69, 8.23, 21.91], [0.05, 0.11, 22.14], [4.36, 4.13, 22.71], [6.99, 4.75, 22.81], [4.64, 2.46, 22.93], [1.34, 7.71, 22.96], [5.2, 6.56, 23.05], [0.2, 2.65, 23.38], [6.27, 2.19, 23.22], [2.44, 6.46, 23.73], [8.42, 7.18, 24.02], [3.59, 2.25, 24.25], [7.31, 3.58, 24.04], [4.05, 6.67, 24.29], [1.64, 0.38, 24.17], [4.24, 8.35, 24.67], [0.2, 4.54, 24.79], [6.35, 3.47, 25.39], [0.05, 6.15, 25.38], [2.95, 0.85, 25.19], [4.29, 5.7, 25.59], [7.09, 6.36, 26.23], [1.37, 6.44, 26.35], [1.68, 4.17, 49.29], [1.92, 1.76, 49.27], [5.72, 2.25, 49.28], [8.06, 2.02, 47.69], [8.06, 6.35, 47.62], [8.07, 4.34, 46.04], [8.05, 8.34, 46.04], [5.94, 4.18, 44.63], [1.7, 4.19, 44.64], [6.11, 2.02, 43.28], [1.53, 2.02, 43.29], [8.06, 6.35, 41.65], [8.06, 2.02, 41.66], [8.06, 0.04, 40.07], [8.07, 4.0, 40.07], [1.71, 4.18, 38.66], [5.94, 4.19, 38.66], [1.87, 2.02, 37.3], [5.77, 2.02, 37.31], [8.06, 2.02, 35.67], [8.06, 6.35, 35.69], [8.06, 4.37, 34.09], [8.07, 8.33, 34.09], [5.94, 4.18, 32.68], [1.7, 4.19, 32.69], [6.12, 2.02, 31.39], [1.52, 2.03, 31.32], [8.09, 6.49, 29.56], [8.01, 2.09, 29.69], [7.85, 0.2, 28.04], [7.94, 4.08, 28.15], [1.66, 7.93, 27.49], [5.92, 8.49, 49.29], [6.16, 6.09, 49.27], [1.48, 6.58, 49.28], [3.82, 6.35, 47.69], [3.82, 2.02, 47.62], [3.84, 0.02, 46.04], [3.81, 4.02, 46.04], [1.71, 8.51, 44.63], [5.94, 8.51, 44.64], [1.87, 6.35, 43.28], [5.77, 6.35, 43.29], [3.82, 2.02, 41.65], [3.82, 6.35, 41.66], [3.82, 4.37, 40.07], [3.83, 8.33, 40.07], [5.94, 8.51, 38.66], [1.7, 8.51, 38.66], [6.11, 6.35, 37.3], [1.53, 6.35, 37.31], [3.82, 6.35, 35.67], [3.82, 2.02, 35.69], [3.82, 0.04, 34.09], [3.83, 4.0, 34.09], [1.71, 8.51, 32.68], [5.94, 8.51, 32.69], [1.86, 6.34, 31.33], [5.84, 6.34, 31.37], [3.86, 1.97, 29.69], [3.88, 6.27, 29.76], [3.77, 4.33, 28.16], [4.01, 8.23, 28.22], [5.8, 4.94, 26.67]], "relaxed_positions_A": [[7.46, 2.21, 6.71], [1.59, 1.24, 7.61], [4.35, 1.17, 7.66], [5.56, 5.02, 7.98], [8.32, 1.66, 7.95], [1.89, 8.5, 7.81], [8.01, 0.11, 8.67], [4.28, 3.91, 8.58], [6.88, 4.63, 9.06], [4.47, 2.19, 8.89], [1.03, 7.98, 9.31], [4.97, 6.49, 8.94], [0.09, 2.74, 9.28], [6.08, 2.09, 9.55], [2.28, 6.63, 9.56], [8.32, 6.82, 9.89], [3.3, 2.15, 10.17], [7.14, 3.34, 10.27], [3.88, 6.78, 10.18], [1.43, 0.4, 10.55], [4.11, 8.43, 10.53], [8.43, 4.38, 11.15], [5.78, 3.91, 11.32], [8.2, 6.02, 11.4], [2.97, 0.9, 11.42], [7.52, 2.02, 11.5], [4.02, 5.79, 11.54], [6.59, 6.43, 11.76], [1.92, 2.17, 12.23], [4.45, 1.44, 12.34], [0.96, 6.45, 12.44], [5.52, 5.15, 12.56], [0.28, 1.87, 12.62], [2.69, 8.3, 12.7], [0.04, 0.21, 12.9], [4.28, 4.12, 13.38], [6.92, 4.7, 13.59], [4.52, 2.46, 13.68], [1.29, 7.8, 13.71], [5.16, 6.54, 13.77], [0.18, 2.88, 13.95], [6.15, 2.18, 14.1], [2.33, 6.5, 14.5], [8.29, 7.21, 14.65], [3.31, 2.22, 14.83], [7.19, 3.48, 14.89], [3.96, 6.78, 14.92], [1.56, 0.37, 15.01], [4.2, 8.45, 15.22], [8.44, 4.53, 15.7], [5.79, 3.96, 15.91], [8.2, 6.2, 16.0], [2.95, 0.85, 16.03], [7.55, 2.11, 16.08], [4.06, 5.78, 16.27], [6.56, 6.48, 16.42], [1.91, 2.15, 16.81], [4.42, 1.45, 16.96], [0.92, 6.44, 17.15], [5.53, 5.18, 17.21], [0.28, 1.87, 17.23], [2.68, 8.29, 17.32], [0.04, 0.21, 17.53], [4.28, 4.12, 18.02], [6.92, 4.7, 18.23], [4.52, 2.46, 18.32], [1.29, 7.8, 18.34], [5.16, 6.54, 18.4], [0.18, 2.88, 18.59], [6.15, 2.18, 18.74], [2.33, 6.5, 19.13], [8.29, 7.21, 19.28], [3.31, 2.22, 19.47], [7.19, 3.48, 19.52], [3.96, 6.78, 19.55], [1.56, 0.37, 19.64], [4.2, 8.45, 19.85], [8.44, 4.53, 20.32], [5.81, 3.96, 20.56], [8.21, 6.19, 20.62], [2.94, 0.84, 20.66], [7.58, 2.12, 20.74], [4.07, 5.77, 20.89], [6.58, 6.49, 21.02], [1.9, 2.11, 21.49], [4.4, 1.44, 21.61], [0.94, 6.37, 21.76], [5.54, 5.22, 21.83], [0.27, 1.78, 21.89], [2.7, 8.24, 21.92], [0.06, 0.12, 22.13], [4.37, 4.13, 22.69], [6.99, 4.76, 22.82], [4.65, 2.46, 22.91], [1.34, 7.71, 22.96], [5.19, 6.56, 23.02], [0.21, 2.65, 23.36], [6.28, 2.19, 23.2], [2.44, 6.46, 23.72], [8.41, 7.18, 23.97], [3.61, 2.22, 24.23], [7.32, 3.58, 24.05], [4.05, 6.64, 24.28], [1.64, 0.36, 24.18], [4.25, 8.31, 24.7], [0.2, 4.56, 24.79], [6.38, 3.43, 25.4], [0.02, 6.17, 25.37], [2.97, 0.82, 25.19], [4.29, 5.6, 25.53], [7.03, 6.39, 26.14], [1.34, 6.49, 26.33], [1.62, 4.18, 49.37], [1.87, 1.77, 49.36], [5.66, 2.26, 49.36], [8.0, 2.03, 47.77], [8.01, 6.36, 47.7], [8.02, 4.35, 46.12], [8.0, 8.36, 46.12], [5.89, 4.19, 44.71], [1.65, 4.2, 44.72], [6.05, 2.03, 43.36], [1.48, 2.03, 43.37], [8.0, 6.36, 41.73], [8.01, 2.03, 41.74], [8.01, 0.05, 40.15], [8.01, 4.01, 40.15], [1.65, 4.19, 38.74], [5.89, 4.2, 38.75], [1.81, 2.03, 37.39], [5.72, 2.03, 37.4], [8.0, 2.03, 35.76], [8.01, 6.36, 35.77], [8.01, 4.38, 34.18], [8.01, 8.34, 34.17], [5.89, 4.19, 32.76], [1.65, 4.2, 32.77], [6.03, 2.03, 31.48], [1.47, 2.06, 31.37], [8.02, 6.55, 29.63], [7.92, 2.1, 29.78], [7.76, 0.25, 28.08], [7.86, 4.12, 28.21], [1.52, 7.89, 27.62], [5.86, 8.51, 49.37], [6.11, 6.1, 49.36], [1.42, 6.59, 49.36], [3.76, 6.36, 47.77], [3.77, 2.03, 47.7], [3.78, 0.03, 46.12], [3.76, 4.03, 46.12], [1.65, 8.52, 44.71], [5.89, 8.52, 44.72], [1.81, 6.36, 43.36], [5.72, 6.36, 43.37], [3.76, 2.03, 41.73], [3.77, 6.36, 41.74], [3.77, 4.38, 40.15], [3.77, 8.34, 40.15], [5.89, 8.52, 38.74], [1.65, 8.52, 38.75], [6.05, 6.36, 37.39], [1.48, 6.36, 37.4], [3.76, 6.36, 35.76], [3.77, 2.03, 35.77], [3.77, 0.05, 34.18], [3.77, 4.01, 34.17], [1.65, 8.52, 32.76], [5.89, 8.52, 32.77], [1.8, 6.34, 31.4], [5.82, 6.35, 31.46], [3.8, 1.99, 29.76], [3.85, 6.3, 29.87], [3.81, 4.36, 28.22], [3.9, 8.24, 28.3], [5.79, 4.95, 26.68]], "largest_force_eV_per_A": 0.07}, "notes_on_the_results": {"known_limit": "Our DFT code often warns that a k-mesh, which is shifted off Γ, lacks the crystal's symmetry. For 107 bulk crystals with that warning, the HSE06 gaps were within 0.1 eV of VASP's. Its effect on the slabs is untested. ", "warnings": ["As₂O₅'s bare levels, and so the dipole, are those of its partly filled plane, and may be far from a real surface's. So may the line-up, where the crystals hardly bond.", "Cu₂CdSiTe₄'s bare levels, and so the dipole, are those of its partly filled plane, and may be far from a real surface's. So may the line-up, where the crystals hardly bond.", "The joined cell has next to no gap in r²SCAN, so the offsets depend on how the states there are filled.", "Alone, the slab of Cu₂CdSiTe₄ has rearranged, moving an atom of Cu by 1.3 Å. Its bare levels are that slab's, and the work is measured against it."]}, "run_times": ["structure search with the learned potential PET-MAD and D3 (176 atoms): 915 s on 16 vCPUs (AMD EPYC).", "r²SCAN+rVV10 potentials and edges of a bulk crystal in our DFT code, 2 runs (8 to 28 atoms): 8 to 23 s each on 16 vCPUs (AMD EPYC, Intel Xeon).", "HSE06 band edges of a bulk crystal in our DFT code (28 atoms): 14 s on 60 vCPUs (AMD EPYC).", "HSE06 band edges of a bulk crystal in our DFT code (8 atoms): 15 s on 16 vCPUs (AMD EPYC).", "r²SCAN+rVV10 relaxation of a slab in our DFT code, 5 runs (64 to 176 atoms): 51 to 1,078 s each on 16 vCPUs (AMD EPYC, Intel Xeon).", "r²SCAN+rVV10 single point of a slab in our DFT code, 5 runs (64 to 176 atoms): 78 to 638 s each on 16 vCPUs (AMD EPYC, Intel Xeon)."]}